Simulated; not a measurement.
{"property": "binding of a point defect to a dislocation", "host": "W", "host_structure": "bcc", "dislocation": "1/2⟨111⟩ edge dislocation", "burgers_vector": "1/2⟨111⟩, 2.73 Å long", "line": "⟨112⟩", "glide_plane": "{110}", "defect": "interstitial F", "series": ["Interstitials at the 1/2⟨111⟩ edge dislocation in W, by defect", "Interstitial F at the dislocations of W, by dislocation", "Interstitial F at the 1/2⟨111⟩ edge dislocation in bcc elements, by host"], "definition": "The defect's energy in the perfect crystal less that at its best place found at the core, each over the same cell without it, so that a positive value means attraction. The defect is defined by the atoms added and removed, and may take any shape.", "cell": "A periodic cell of 609 atoms, 7.7 Å long along the line, has two straight dislocations of opposite sign. Each lies 24 Å from the nearest other, and the cell was strained to cancel its mean normal stresses across the line, which leaves shear stresses of up to 0.2 GPa. One dislocation takes the defect.", "method": "Plane-wave PAW DFT in our DFT code, at 0 K, with no vibrations or spin–orbit coupling. Every run has a cutoff of 330 eV (the middle of its fade, and below the program's default for many elements), with our DFT code's larger frozen core for W, and Gaussian smearing of 0.25 eV. PBEsol relaxed the structures, at its own lattice. The values in r²SCAN and RPBE are single points on those, scaled to each one's own volume. Each supercell's energy follows our DFT code's search for lower electronic states, magnetic ones included. The reference is a perfect supercell of 216 atoms with the same length along the line. Forces are under 0.02 eV/Å, with the atoms over 11 Å across the line from the defect held, on a 1×1×2 k-mesh that is shifted by a quarter step. Half-shifted meshes of 2×2×8 and 3×3×8 in the two cells, run from the same moments with no new search, change PBEsol's binding by +0.08 eV, which is added to each method's value. They also decide between places within 0.08 eV.", "search": "At the core the learned potential PET-MAD made 88 relaxations, from unlike hollows and other places and from random leaps. DFT relaxed 4 structures: the lowest of those. The perfect crystal was searched likewise, with 2 in DFT.", "known_errors": "This kind of calculation narrowly missed its check against measurements. r²SCAN gave 9 of 13 bindings within a factor of 1.5 (median error 18%), while H in Al, N in Fe, O in Ta and Ag in Al were 36 to 70% too weak. Differences between like cases had 13 of 16 signs right, but a median error of 53%, where 50% was allowed. That covers only the hosts Al, Fe, Ni, Cu, Ag, Ta and W. In a test with embedded-atom potentials, this cell bound a vacancy 6% more strongly in W and 2% more strongly in Fe than a cell over twice as wide. In 5 DFT repeats, a line at least half as long again changed the binding by 0.015 eV (3%) on average. In 11 random cases, a search twice as wide and from another seed changed none by over 0.03 eV (3%). On nine bindings in Al, Cu, Mo and W, eight of them in smaller cells, r²SCAN in VASP differed by 0.012 eV (2%) on average, and by at most 0.035 eV (9%). On 27 in Al, Nb and Ta it differed by 0.029 eV (4%) on average, and most for Fe, whose moments differed too: by 0.12 eV (14%) in Ta, and by 0.23 eV in Nb, where our DFT code found no binding. In 58 tests of r²SCAN, PBEsol and RPBE on small cells, these settings gave forces within 0.5% of those at 600 eV with the default cores.", "binding_energy_eV": {"PBEsol": 3.74, "r²SCAN": 3.92, "RPBE": 3.77}, "agreement": "All find attraction. They span 0.18 eV, or 5% of their mean size.", "structures_in_PBEsol": {"about": "Of the main states. Atoms are given in Å from the guest, with z along the line, and at the core y normal to {110}. The crystal's nearest neighbours are 2.73 Å apart. An interstitial's clean site is the six nearest atoms of the clean cell. A Löwdin charge depends on its basis, and suits only a comparison of the two places.", "clean_core": {"atoms_unlike_the_crystal's_by_common_neighbour_analysis_in_7.73_ang_of_line": {"other": 12}}, "at_the_core": {"ang_from_the_core's_middle": 2.0, "side": "away from the extra half-plane (stretched)", "clean_site's_Voronoi_volume_percent_over_the_crystal's": 7.4, "nearest_atoms": "4 W at 2.15–2.30 Å", "host_atoms_that_moved_over_0.3_bonds": 0, "Lowdin_charge_e": -0.38, "moment_added_to_the_cell_muB": 0.0, "atoms": ["F 0.00 0.00 0.00", "W -0.42 2.06 -0.44", "W 1.18 -0.16 -1.79", "W -1.97 -0.26 0.94", "W 2.08 -0.12 0.97", "W 0.88 -2.54 -0.39", "W -1.64 -2.54 -0.44", "W 0.70 2.05 2.18", "W -2.75 -0.13 -1.75", "W -0.81 -2.49 2.15", "W 2.67 2.13 -0.39", "W -0.05 -0.13 3.46", "W 1.69 -2.43 2.21", "W -1.34 1.95 -2.97", "W -2.36 2.02 2.20", "W 0.00 -2.50 -2.96", "W -3.38 2.09 -0.41", "W 1.71 2.08 -2.99"]}, "in_the_perfect_crystal": {"nearest_atoms": "4 W at 2.01–2.02 Å", "host_atoms_that_moved_over_0.3_bonds": 0, "Lowdin_charge_e": -0.27, "moment_added_to_the_cell_muB": 0.0, "atoms": ["F 0.00 0.00 0.00", "W 0.53 -1.30 1.44", "W 1.56 1.26 -0.02", "W -1.57 1.26 -0.02", "W -0.52 -1.28 -1.47", "W -0.47 1.12 2.60", "W -2.32 -1.14 1.28", "W 0.47 1.12 -2.62", "W 2.32 -1.14 -1.31", "W 0.45 3.35 1.28", "W 2.29 1.10 2.57", "W -0.45 3.35 -1.31", "W 3.21 -1.13 1.27", "W -2.29 1.10 -2.60", "W -3.21 -1.13 -1.30", "W -1.37 -3.38 -0.01", "W 1.37 -3.38 -0.02"]}}, "run_times": ["PBEsol relaxation of the host alone in the dipole's cell, with a search for lower electronic states, in our DFT code (609 atoms): 160 s on one H200.", "a search of a defect's sites and shapes, with the learned potential PET-MAD, 2 runs (216 to 609 atoms): 193 to 489 s each on 16 vCPUs (AMD EPYC, Intel Xeon).", "PBEsol relaxation of the defect in the dipole's cell, with a search for lower electronic states, in our DFT code, 4 runs (610 atoms): 136 to 157 s each on one H100.", "PBEsol single point of the host alone in the dipole's cell, on a finer mesh, in our DFT code (609 atoms): 91 s on one H200.", "PBEsol single point of the defect in the dipole's cell, on a finer mesh, in our DFT code (610 atoms): 86 s on one H100.", "r²SCAN single point of the defect in the dipole's cell, with a search for lower electronic states, in our DFT code (610 atoms): 198 s on one H100.", "r²SCAN single point of the host alone in the dipole's cell, with a search for lower electronic states, in our DFT code (609 atoms): 192 s on one H200.", "RPBE single point of the defect in the dipole's cell, with a search for lower electronic states, in our DFT code (610 atoms): 114 s on one H100.", "RPBE single point of the host alone in the dipole's cell, with a search for lower electronic states, in our DFT code (609 atoms): 109 s on one H200.", "PBEsol relaxation of the host alone in the perfect supercell, with a search for lower electronic states, in our DFT code (216 atoms): 879 s on 8 vCPUs (AMD EPYC).", "PBEsol relaxation of the defect in the perfect supercell, with a search for lower electronic states, in our DFT code, 2 runs (217 atoms): 1,475 to 1,625 s each on 8 vCPUs (AMD EPYC).", "PBEsol single point of the host alone in the perfect supercell, on a finer mesh, in our DFT code (216 atoms): 26 s on one H200.", "PBEsol single point of the defect in the perfect supercell, on a finer mesh, in our DFT code (217 atoms): 26 s on one H100.", "r²SCAN single point of the defect in the perfect supercell, with a search for lower electronic states, in our DFT code (217 atoms): 2,405 s on 8 vCPUs (AMD EPYC).", "r²SCAN single point of the host alone in the perfect supercell, with a search for lower electronic states, in our DFT code (216 atoms): 1,447 s on 8 vCPUs (AMD EPYC).", "RPBE single point of the defect in the perfect supercell, with a search for lower electronic states, in our DFT code (217 atoms): 1,328 s on 8 vCPUs (AMD EPYC).", "RPBE single point of the host alone in the perfect supercell, with a search for lower electronic states, in our DFT code (216 atoms): 934 s on 8 vCPUs (AMD EPYC)."]}